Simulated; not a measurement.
{"reaction": "SiH3CH3 + OH → SiH3CH2 + H2O", "what": "Abstraction in the gas: OH takes H from C.", "about": "One reaction of two uncharged molecules in the gas. The first is a precursor for atomic layer or chemical vapour deposition, a fragment of one or the product of its earlier exchanges, and the other a co-reactant, etchant, by-product or radical that it may meet. Such reactions run where doses overlap, and are only analogues of those on a surface. The reaction was listed by rule, so the same pair may react faster in another way, and its molecules may never have been made. Each is taken as a monomer, though some, such as BH3 and many of Al's, dimerise. Formulas show which atoms are joined, and no multiple bonds.", "method": {"program": "PySCF 2.15.1, in Gaussian basis sets with density fitting. Elements beyond Kr have scalar-relativistic core potentials, and lighter ones no relativity.", "search": "The learned potential OrbMol-v2 searched each molecule's shapes, conformers and spins. It sought the path from random guesses with the bonds half made, and by drawing the free molecules together, and followed each saddle down on both sides. Isomers of one complex are taken to interconvert freely.", "structures": "The lowest few forms of each molecule and the lowest path's saddles were relaxed in ωB97X-D3(BJ), in def2-TZVP with def2-SVP on C and H. So were that path's intermediates, and the reactants' complex and the deepest one where the potential binds them by over 34 kJ/mol, in one whole spin. That functional also gave the harmonic vibrations (by finite differences), the dipoles, the Mayer bond orders and the Hirshfeld charges, whose free atoms are spherical, spin-restricted Hartree–Fock ones.", "energies": "Single points on those structures in def2-TZVPD, with no counterpoise correction. ωB97M-V is the main method, and each molecule has the spin that is lowest in it. Open shells are unrestricted, and so is a singlet saddle, pair's complex or molecule with a partly filled d shell, where ωB97X-D3(BJ) finds that lower. Those states were tested for stability only in that functional, from which the others start. The d⁰ molecules of Cr, Ru and Os were tested too, unless a doubt says otherwise, but are taken as open shells only where all four functionals prefer that by 8 kJ/mol or more, since exact exchange favours it. Other singlet molecules are restricted and untested. r²SCAN has no exact exchange, and usually puts barriers too low. Spin–orbit coupling is left out, but for the levels of free O, OH and halogen atoms, which are from separate first-order PBE0 runs in our DFT code.", "CCSD(T)": "On restricted Hartree–Fock orbitals with a frozen core, in def2-TZVPP, plus MP2's change on going to def2-QZVPP. It isn't extrapolated to a complete basis. Transition metals' outer s and p shells, and the d shells of Ga to Br and In to I, are correlated in these valence bases with no counterpoise correction, which overbinds their saddles and complexes (by up to 26 kJ/mol, or 39%, in a few tests in MP2).", "thermal_terms": "Ideal gases at 1 bar, of rigid rotors with unscaled harmonic vibrations, each in one conformer. The entropy of modes under about 100 cm⁻¹ is damped by Grimme's formula. All the methods share these terms.", "rates": "Transition-state theory from the free reactants over each saddle, with Eckart's tunnelling. That is in series with their meeting, as hard spheres 5 Å across, and with the products' parting, by detailed balance with such a meeting (or for a single product, with its falling apart at kT/h). They're forward rates, in the limit of high pressure, with any complex in a steady state. An error of 10 kJ/mol changes one eightfold at 300 °C. The shared entropies' error can be tenfold too, and isn't in the spread."}, "known_errors": ["Against measurements on small molecules, ωB97M-V missed three of our five marks. Its reaction enthalpies are off by 7 kJ/mol on average (8%) in 27 cases with no transition metal, which passed, and by 20 (24%) in 14 with one, which missed. Its 16 rates of abstraction are off threefold on average, which passed. Its 12 other rates are off twentyfold, and their changes between like cases by 106%, which missed. The worst are its only two of transition metals: Ti(NMe2)4 with NH3 is ten million times too slow, for no known reason, and Fe(CO)4 with H2, which changes spin, 20,000 times too fast. Its 20 activation energies are off by 7 kJ/mol (42%), which missed. In that order CCSD(T), which lacks that Ti case, is off by 6%, 16%, elevenfold, eightfold and 21%. Four more cases have no calculated rate. Nearly all the rates are of silanes and germanes, and none is of Mo, W, Ru, Rh or Ir, nor of an exchange between centres, a silylation, an addition to an oxo or a transfer of O.", "In 47 random cases with a rate, most of them small, a separate search from other random starts gave one over ten times higher in 1 (2%), by 300,000 times, and over ten times lower in 2.", "DFT refines only the potential's lowest saddle for a stage, unless that fails. "], "molecules": {"SiH3CH3": {"spin": "singlet", "reacting_bonds": ["C–H 1.10 Å, order 0.94"], "charges_e": ["C -0.23"], "dipole_D": 0.83, "symmetry_number": 3}, "OH": {"spin": "doublet", "dipole_D": 1.75, "symmetry_number": 1}, "SiH3CH2": {"spin": "doublet", "dipole_D": 0.74, "symmetry_number": 2}, "H2O": {"spin": "singlet", "reacting_bonds": ["O–H 0.96 Å, order 1.00"], "dipole_D": 2.05, "symmetry_number": 2}}, "reaction_enthalpy_at_298_K_kJ_mol": {"ωB97M-V": -64.6, "PW6B95-D3(BJ)": -63.6, "PBE0-D3(BJ)": -65.7, "r²SCAN-D4": -72.3, "CCSD(T)": -71.2, "range": "8.7 kJ/mol, 13% of their mean size", "signs": "agree"}, "of_which_zero_point_kJ_mol": -3.4, "reaction_entropy_at_298_K_J_mol_K": 19.9, "ωB97M-V_reaction_free_energy_at_1_bar_kJ_mol": {"100 °C": -71.8, "200 °C": -73.4, "300 °C": -75.0, "400 °C": -76.5}, "paths": [{"whole_spin": "doublet", "tries": 276, "path": "The lowest found. A lower one may exist.", "stages": [{"saddle_between": "the reactants' complex and the products' complex, by descents in DFT", "imaginary_mode_cm-1": "888i", "enthalpy_over_the_free_reactants_at_298_K_kJ_mol": {"ωB97M-V": 5.3, "PW6B95-D3(BJ)": -4.8, "PBE0-D3(BJ)": -9.8, "r²SCAN-D4": -21.1, "CCSD(T)": 10.4, "range": "31.5 kJ/mol, 306% of their mean size", "signs": "differ"}, "of_which_zero_point_kJ_mol": -7.1, "entropy_at_298_K_J_mol_K": -105.0, "parting": ["C–H 1.21 Å, order 0.67"], "forming": ["O–H 1.33 Å, order 0.39"], "other_bonds_between_the_two": ["C–O 2.53 Å, order 0.12"], "charge_on_the_first_reactants_atoms_e": 0.08, "spin_on_them": 0.38, "structure_Å": "C 0.00 0.00 0.00; H -1.05 -0.28 -0.16; H 0.50 -0.93 0.60; H 0.07 0.87 0.67; Si 1.02 0.13 -1.56; H 0.93 -1.13 -2.34; H 2.44 0.41 -1.23; H 0.50 1.25 -2.41; O 0.93 -1.90 1.40; H 0.36 -1.72 2.16"}]}], "rates": {"°C": [100, 200, 300, 400], "log10_rate_constant_cm3_per_molecule_and_s": {"ωB97M-V": [-12.5, -12.3, -12.1, -12.0], "PW6B95-D3(BJ)": [-11.3, -11.3, -11.3, -11.3], "PBE0-D3(BJ)": [-10.6, -10.8, -10.9, -10.9], "r²SCAN-D4": [-9.4, -9.7, -9.9, -10.0], "CCSD(T)": [-13.2, -12.9, -12.6, -12.4], "range": [3.8, 3.2, 2.7, 2.4]}, "ωB97M-V_log10_chance_per_collision": [-3.3, -3.2, -3.0, -2.9], "ωB97M-V_limited_at_300_°C_by": "a saddle", "ωB97M-V_tunnelling_factor_at_the_highest_saddle": [1.5, 1.3, 1.2, 1.2]}, "run_times": ["search over shapes, conformers and spins, with the learned potential OrbMol-v2, 4 runs (2 to 8 atoms): 9 to 21 s each on 4 vCPUs (AMD EPYC, Intel Xeon).", "ωB97X-D3(BJ) relaxations and vibrations, and single points in four functionals, in PySCF, 4 runs (2 to 8 atoms): 7 to 73 s each on 4 vCPUs (AMD EPYC).", "search for a reaction's path, with the learned potential OrbMol-v2, 2 runs (10 atoms): 157 to 169 s each on 16 vCPUs (AMD EPYC, Intel Xeon).", "ωB97X-D3(BJ) saddle search and vibrations, and single points in four functionals, in PySCF (10 atoms): 637 s on 4 vCPUs (AMD EPYC).", "CCSD(T) in a triple-zeta basis, and MP2 in that and a quadruple-zeta one, in PySCF (10 atoms): 662 s on 8 vCPUs (AMD EPYC).", "CCSD(T) in a triple-zeta basis, and MP2 in that and a quadruple-zeta one, in PySCF, 4 runs (2 to 8 atoms): 5 to 122 s each on 4 vCPUs (AMD EPYC)."]}